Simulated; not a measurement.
{"material": "Pm-3m LaSn₃(110) on I-42d ZnSnP₂(110)", "family": "metals on semiconductors and insulators", "design": {"substrate": "ZnSnP2", "film": "LaSn3", "fit": 1}, "method": "One abrupt interface between two stoichiometric slabs in vacuum, at 0 K, with the film strained to the substrate. Indices are on the axes of each space group's standard setting. Each crystal was relaxed beforehand in r²SCAN+rVV10 in VASP. The learned potential PET-MAD ranked its faces and endings, and with D3 chose the arrangement, and but for magnetic metals and some other magnets set the film's thinning and inner displacements and each slab's far face, which DFT holds as they are. r²SCAN+rVV10 in our DFT code (PAW, 480 eV, dipole correction) relaxed up to 6 Å on each side of the interface, and the same atoms of each slab alone, for up to three pairs of endings. The values are those of the pair with the highest work of separation less the cost of its two cuts, which is the potential's less what the bare slabs gain in DFT. Band edges are those of the unstrained bulk crystals in HSE06, plus any spin–orbit shift from r²SCAN in VASP, lined up by the atoms' potentials in each slab's middle, and followed to the interface along any field there.", "check_against_measurements": {"summary": "The barriers were compared with published measurements on 249 pairs, whatever face was measured and with a pair's two barriers related by its measured gap, and were 0.45 eV off for electrons and 0.53 for holes (root mean square), with the largest misses on wide gaps. Their differences between two substrates under one metal beat predicting none, though for electrons only narrowly without the gaps of over 5 eV, but those between two metals on one substrate didn't: they were 0.44 eV off against 0.38, though 70% of those measured at 0.2 eV or more had the right sign. The works were compared with those of 62 pairs, mostly from liquid drops on ceramics or glass and then raised by 28% (the median by which the solid metals' calculated surface energies exceed their liquids' measured surface tensions), and were 0.76 J/m² too high on average, most of all on nitrides, SiC and diamond, and their differences were worse than predicting none (1.04 against 0.54 J/m²). The dipole is unchecked. Where two metals' barriers were calculated to differ by 0.65 eV or more, the measured difference was typically a third of that, so a ranking of metals is the calculation's, and may not hold in real contacts. The 25 electron barriers that were calculated at 0.6 eV or less, with 1.5 eV or more for holes, were 0.5 eV too low on average. About a fifth of the library was added after this comparison: most of its magnets, ordered alloys and semimetals, every crystal of over 24 atoms, and those with Pr, Nd or a noble gas. Eleven electron barriers with those metals, seven of them Cr's, were then 0.77 eV off, or 0.43 without Cr on BN, which was 2.2 eV too low. Three more were stopped unfinished.", "properties": {"electron barrier": {"bar": "missed, with an error in a change of substrate of 0.63 eV, against a bar of 0.40 and 1.31 for predicting no change", "least_change_taken_as_resolved": "0.65 eV"}, "hole barrier": {"bar": "missed, with an error in a change of substrate of 0.80 eV, against a bar of 0.40 and 1.71 for predicting no change", "least_change_taken_as_resolved": "0.8 eV"}}, "failed": {"a barrier's change between two metals on one substrate": "an error of 0.44 eV, against a bar of 0.40 and 0.38 for predicting no change", "work of separation": "an error in a change of 1.04 J/m², against a bar of 0.45 and 0.54 for predicting no change"}}, "known_limit": "Against measurements of liquid metals on crystals with a gap, this method's works of separation did worse than predicting no change. They are those of ideal, clean faces, and can be many times the measured ones, above all on diamond, SiC and nitrides. Our DFT code often warns that a k-mesh, which is shifted off Γ, lacks the crystal's symmetry. For 107 bulk crystals with that warning, the HSE06 gaps were within 0.1 eV of VASP's. Its effect on the slabs is untested.", "warnings": ["Nothing tests how far the two crystals would react in time, or whether this interface could be grown. Other faces, endings or oxygen contents can give very different values."], "caution": "Some of these results are doubtful; see the notes after them.", "substrate": {"formula": "ZnSnP2", "space_group": "I-42d", "lattice_lengths_A": [5.631, 5.631, 11.285], "face": "(110)", "cells_in_the_ending": 1, "outer_planes_before_relaxing": "ZnSnP₂, ZnSnP₂ at 2.1 Å", "on_the_relaxed_bare_face": "each element's outermost atom lies at a depth of 0.0 Å for P, 0.6 Å for Sn and 0.7 Å for Zn", "hse06_gap_eV": 1.72, "r2scan_rvv10_gap_without_spin_orbit_coupling_eV": 1.29, "spin_orbit_coupling_included": true, "bare_ionisation_energy_eV": 5.61, "bare_electron_affinity_eV": 3.9}, "film": {"formula": "LaSn3", "space_group": "Pm-3m", "lattice_lengths_A": [4.781, 4.781, 4.781], "face": "(110)", "cells_in_the_ending": 1, "outer_planes_before_relaxing": "LaSn, Sn₂ at 1.7 Å", "on_the_relaxed_bare_face": "each element's outermost atom lies at a depth of 0.0 Å for Sn and 0.3 Å for La", "note": "The lattice lengths are the unstrained crystal's, and the bare levels the strained film's.", "bare_work_function_eV": 3.29}, "fit": "3 cells of LaSn₃(110) on 2 of ZnSnP₂(110), with [1-11] along [1-10], in 89.9 Å² and 144 atoms; the film is strained by −3.6% and −3.8% in the plane and +4.5% along its normal", "values": {"electron_barrier_eV": 0.85, "hole_barrier_eV": 0.87, "work_of_separation_J_per_m2": 1.3, "shortest_distance_across_A": 2.8, "interface_dipole_eV": -1.46}, "standard_errors": {}, "definitions": {"electron_barrier_eV": "The substrate's conduction edge less the Fermi level.", "hole_barrier_eV": "The Fermi level less the substrate's valence edge.", "work_of_separation_J_per_m2": "The energy to part the interface into two relaxed slabs, with the film still strained.", "shortest_distance_across_A": "The shortest distance between an atom of the substrate and one of the film.", "interface_dipole_eV": "How far joining raises the film's levels against the substrate's, from where a common vacuum level puts them."}, "search": ["the learned potential PET-MAD, with D3's dispersion, relaxed 64 placings of 3 pairs of endings, and has a work of separation of 1.28 J/m² for this one", "ZnSnP₂ ends, before relaxing and in one cell of its face, in ZnSnP₂, ZnSnP₂ at 2.1 Å", "LaSn₃ ends, before relaxing and in one cell of its face, in LaSn, Sn₂ at 1.7 Å"], "other_endings": ["in the same DFT with LaSn₃ ending in Sn, LaSn at 1.7 Å (the cut goes through a plane of Sn₂, and leaves it partly filled, with Sn), which ranks 0.16 J/m² behind: electron barrier 1.18 eV, hole barrier 0.54 eV, dipole −0.94 eV and work of separation 1.15 J/m², with a bare work function of 4.13 eV for LaSn₃ and Sn–P nearest across (its joined cell's furthest atom, of Sn, moved 2.69 Å; less sure, for a rearranged joined cell)", "in the same DFT with LaSn₃ ending in Sn₂, LaSn at 1.7 Å, which ranks 0.25 J/m² behind: electron barrier 0.87 eV, hole barrier 0.85 eV, dipole −0.48 eV and work of separation 1.06 J/m², with a bare work function of 4.29 eV for LaSn₃ and Sn–P nearest across (its joined cell's furthest atom, of Zn, moved 0.52 Å)"], "bonding": "shortest distance across 2.80 Å (Sn–P, the film's atom first); contacts within 1.17 times their covalent radii and 0.7 Å of both atoms' shortest: Sn–P 1.1 per nm² at 2.80 Å, La–P 6.7 per nm² at 2.84–3.28 Å, Sn–Zn 1.1 per nm² at 2.93 Å, La–Sn 2.2 per nm² at 3.19–3.25 Å, Sn–Sn 1.1 per nm² at 3.19 Å, La–Zn 3.3 per nm² at 3.34–3.48 Å", "structure": {"cell_A": [[4.591, 6.506, 0.0], [-9.221, 6.506, 0.0], [0.0, 0.0, 50.4]], "symbols": "P Zn Sn P P Zn Sn P P Zn Sn P P Zn Sn P P Zn Sn P P Zn Sn P P Zn Sn P P Zn Sn P P Zn Sn P P Zn Sn P P Zn Sn P P Zn Sn P P Zn Sn P P Zn Sn P P Zn Sn P P Zn Sn P P Zn Sn P P Zn Sn P P Zn Sn P P Zn Sn P P Zn Sn P P Zn Sn P P Zn Sn P P Zn Sn P Sn Sn La Sn Sn Sn La Sn Sn Sn La Sn Sn Sn La Sn Sn Sn La Sn Sn Sn La Sn Sn Sn La Sn Sn Sn La Sn Sn Sn La Sn Sn Sn La Sn Sn Sn La Sn Sn Sn La Sn", "substrate_atoms": 96, "positions_from_the_learned_potential_A": [[-3.33, 7.29, 6.98], [-0.83, 3.08, 7.58], [-5.51, 6.22, 7.54], [1.23, 3.89, 6.92], [-4.7, 10.49, 9.07], [2.24, 3.29, 9.02], [-9.19, 6.5, 9.13], [-6.86, 7.43, 9.24], [1.2, 4.12, 11.03], [-5.76, 6.5, 11.16], [-1.16, 3.24, 11.15], [-3.5, 7.24, 11.23], [-6.97, 7.25, 13.04], [0.0, 0.0, 13.13], [2.3, 3.25, 13.13], [-4.57, 10.64, 13.22], [-3.42, 7.39, 15.03], [-1.16, 3.25, 15.12], [-5.77, 6.51, 15.12], [1.09, 4.0, 15.21], [-4.68, 10.5, 17.02], [2.3, 3.25, 17.11], [0.0, 0.0, 17.11], [-6.87, 7.39, 17.2], [1.19, 4.14, 19.01], [-5.77, 6.51, 19.1], [-1.16, 3.25, 19.1], [-3.52, 7.25, 19.19], [-6.97, 7.25, 21.01], [0.0, 0.0, 21.09], [2.3, 3.25, 21.09], [-4.57, 10.64, 21.18], [-3.42, 7.39, 23.0], [-1.16, 3.25, 23.08], [-5.77, 6.51, 23.08], [1.09, 4.0, 23.17], [-4.73, 10.51, 24.97], [2.23, 3.32, 25.15], [4.56, 6.51, 25.07], [-6.92, 7.45, 25.12], [1.24, 4.13, 27.23], [-5.78, 6.49, 26.92], [-1.11, 3.23, 27.1], [-3.55, 7.25, 27.1], [-6.78, 7.1, 28.94], [-4.36, 12.81, 28.66], [-6.62, 9.56, 29.33], [-4.23, 10.5, 29.19], [-1.02, 0.79, 6.98], [-3.14, 9.59, 7.58], [1.4, 6.22, 7.54], [-1.08, 10.4, 6.92], [-2.38, 3.98, 9.07], [-0.07, 9.8, 9.02], [-2.28, 6.5, 9.13], [0.04, 7.43, 9.24], [-5.71, 4.12, 11.03], [1.15, 6.5, 11.16], [-3.48, 9.75, 11.15], [3.4, 7.24, 11.23], [-0.06, 7.25, 13.04], [-2.31, 6.51, 13.13], [-4.61, 3.25, 13.13], [-2.26, 4.14, 13.22], [-1.1, 0.88, 15.03], [-3.47, 9.76, 15.12], [1.14, 6.51, 15.12], [-1.22, 10.5, 15.21], [-2.36, 4.0, 17.02], [-4.61, 3.25, 17.11], [-2.31, 6.51, 17.11], [0.04, 7.39, 17.2], [-5.71, 4.14, 19.01], [1.14, 6.51, 19.1], [-3.47, 9.76, 19.1], [3.39, 7.25, 19.19], [-0.06, 7.25, 21.01], [-2.31, 6.51, 21.09], [-4.61, 3.25, 21.09], [-2.26, 4.14, 21.18], [-1.1, 0.88, 23.0], [-3.47, 9.76, 23.08], [1.14, 6.51, 23.08], [-1.22, 10.5, 23.17], [-2.31, 3.98, 24.99], [0.05, 9.7, 25.01], [-2.3, 6.49, 25.07], [0.05, 7.35, 25.18], [-5.68, 4.15, 26.79], [1.03, 6.51, 27.2], [-3.4, 9.75, 26.95], [3.32, 7.22, 27.18], [-0.12, 7.46, 29.08], [-2.37, 6.66, 29.04], [-4.96, 3.61, 29.12], [-2.41, 4.22, 29.06], [-5.01, 4.41, 43.48], [-1.6, 5.61, 43.47], [-2.53, 2.84, 41.76], [-1.01, 8.26, 41.96], [-1.78, 5.55, 40.08], [-4.82, 4.47, 40.08], [-1.01, 8.26, 38.4], [-2.53, 2.84, 38.4], [-4.84, 4.47, 36.63], [-1.77, 5.55, 36.64], [-2.52, 2.82, 35.02], [-1.04, 8.31, 35.03], [-1.84, 5.44, 33.03], [-4.79, 4.54, 33.27], [-1.01, 8.34, 31.74], [-2.44, 2.93, 31.45], [-6.55, 8.74, 43.48], [-3.14, 9.95, 43.47], [-4.08, 7.18, 41.76], [-7.14, 6.09, 41.96], [-3.32, 9.88, 40.08], [-6.37, 8.81, 40.08], [-7.14, 6.09, 38.4], [-4.07, 7.18, 38.4], [-6.38, 8.8, 36.63], [-3.32, 9.88, 36.64], [-4.07, 7.17, 35.0], [-7.16, 6.14, 34.87], [-3.58, 9.75, 33.1], [-6.53, 8.89, 32.84], [-7.14, 5.8, 31.43], [-4.04, 7.08, 31.37], [1.13, 6.57, 43.48], [-0.05, 1.28, 43.47], [-5.62, 11.52, 41.76], [0.54, 3.92, 41.96], [-0.23, 1.21, 40.08], [1.31, 6.64, 40.08], [0.54, 3.92, 38.4], [-5.62, 11.51, 38.4], [1.3, 6.63, 36.63], [-0.23, 1.21, 36.64], [-5.62, 11.5, 34.96], [0.55, 3.87, 34.77], [-0.23, 1.45, 32.76], [1.25, 6.52, 33.2], [0.2, 4.87, 30.37], [3.34, 5.31, 31.48]], "relaxed_positions_A": [[-3.33, 7.29, 6.98], [-0.83, 3.08, 7.58], [-5.51, 6.22, 7.54], [1.23, 3.89, 6.92], [-4.7, 10.49, 9.07], [2.24, 3.29, 9.02], [-9.19, 6.5, 9.13], [-6.86, 7.43, 9.24], [1.2, 4.12, 11.03], [-5.76, 6.5, 11.16], [-1.16, 3.24, 11.15], [-3.5, 7.24, 11.23], [-6.97, 7.25, 13.04], [0.0, 0.0, 13.13], [2.3, 3.25, 13.13], [-4.57, 10.64, 13.22], [-3.42, 7.39, 15.03], [-1.16, 3.25, 15.12], [-5.77, 6.51, 15.12], [1.09, 4.0, 15.21], [-4.68, 10.5, 17.02], [2.3, 3.25, 17.11], [0.0, 0.0, 17.11], [-6.87, 7.39, 17.2], [1.19, 4.14, 19.01], [-5.77, 6.51, 19.1], [-1.16, 3.25, 19.1], [-3.52, 7.25, 19.19], [-6.97, 7.25, 21.01], [0.0, 0.0, 21.09], [2.3, 3.25, 21.09], [-4.57, 10.64, 21.18], [-3.42, 7.39, 23.0], [-1.16, 3.25, 23.08], [-5.77, 6.51, 23.08], [1.09, 4.0, 23.17], [-4.71, 10.51, 24.97], [2.25, 3.33, 25.15], [4.56, 6.51, 25.08], [-6.92, 7.46, 25.12], [1.25, 4.15, 27.21], [-5.8, 6.51, 26.93], [-1.12, 3.26, 27.09], [-3.56, 7.26, 27.1], [-6.73, 7.13, 28.99], [-4.32, 12.86, 28.62], [-6.57, 9.61, 29.31], [-4.19, 10.57, 29.17], [-1.02, 0.79, 6.98], [-3.14, 9.59, 7.58], [1.4, 6.22, 7.54], [-1.08, 10.4, 6.92], [-2.38, 3.98, 9.07], [-0.07, 9.8, 9.02], [-2.28, 6.5, 9.13], [0.04, 7.43, 9.24], [-5.71, 4.12, 11.03], [1.15, 6.5, 11.16], [-3.48, 9.75, 11.15], [3.4, 7.24, 11.23], [-0.06, 7.25, 13.04], [-2.31, 6.51, 13.13], [-4.61, 3.25, 13.13], [-2.26, 4.14, 13.22], [-1.1, 0.88, 15.03], [-3.47, 9.76, 15.12], [1.14, 6.51, 15.12], [-1.22, 10.5, 15.21], [-2.36, 4.0, 17.02], [-4.61, 3.25, 17.11], [-2.31, 6.51, 17.11], [0.04, 7.39, 17.2], [-5.71, 4.14, 19.01], [1.14, 6.51, 19.1], [-3.47, 9.76, 19.1], [3.39, 7.25, 19.19], [-0.06, 7.25, 21.01], [-2.31, 6.51, 21.09], [-4.61, 3.25, 21.09], [-2.26, 4.14, 21.18], [-1.1, 0.88, 23.0], [-3.47, 9.76, 23.08], [1.14, 6.51, 23.08], [-1.22, 10.5, 23.17], [-2.31, 3.98, 24.98], [0.06, 9.72, 25.01], [-2.3, 6.5, 25.07], [0.05, 7.37, 25.18], [-5.64, 4.17, 26.79], [1.03, 6.54, 27.17], [-3.37, 9.77, 26.96], [3.32, 7.25, 27.19], [-0.12, 7.48, 29.07], [-2.38, 6.67, 29.02], [-4.97, 3.63, 29.15], [-2.42, 4.23, 29.06], [-5.03, 4.35, 43.59], [-1.62, 5.56, 43.58], [-2.55, 2.79, 41.87], [-1.03, 8.2, 42.07], [-1.8, 5.49, 40.19], [-4.84, 4.42, 40.19], [-1.03, 8.21, 38.51], [-2.55, 2.78, 38.51], [-4.86, 4.41, 36.74], [-1.79, 5.49, 36.75], [-2.55, 2.77, 35.15], [-1.05, 8.27, 35.1], [-1.78, 5.38, 33.13], [-4.75, 4.5, 33.27], [-0.97, 8.3, 31.76], [-2.36, 2.88, 31.52], [-6.57, 8.69, 43.59], [-3.16, 9.9, 43.58], [-4.1, 7.13, 41.87], [-7.16, 6.04, 42.07], [-3.34, 9.83, 40.19], [-6.39, 8.75, 40.19], [-7.16, 6.04, 38.51], [-4.09, 7.12, 38.51], [-6.4, 8.75, 36.74], [-3.33, 9.83, 36.75], [-4.08, 7.12, 35.11], [-7.16, 6.06, 34.96], [-3.58, 9.69, 33.13], [-6.53, 8.79, 33.09], [-7.18, 5.76, 31.46], [-4.02, 7.03, 31.42], [1.11, 6.52, 43.59], [-0.07, 1.22, 43.58], [-5.64, 11.46, 41.87], [0.52, 3.87, 42.07], [-0.25, 1.16, 40.19], [1.29, 6.58, 40.19], [0.52, 3.87, 38.51], [-5.63, 11.46, 38.51], [1.28, 6.58, 36.74], [-0.25, 1.16, 36.75], [-5.62, 11.45, 35.09], [0.51, 3.85, 34.89], [-0.23, 1.31, 33.0], [1.23, 6.44, 33.26], [0.18, 4.9, 30.22], [3.31, 5.22, 31.6]], "largest_force_eV_per_A": 0.043}, "notes_on_the_results": {"warnings": ["The joined cell has rearranged, moving an atom of La in LaSn₃ by 1.6 Å, and another search could end elsewhere."]}, "run_times": ["structure search with the learned potential PET-MAD and D3 (144 atoms): 252 s on 16 vCPUs (Intel Xeon).", "r²SCAN+rVV10 potentials and edges of a bulk crystal in our DFT code (8 atoms): 7 s on 16 vCPUs (AMD EPYC).", "HSE06 band edges of a bulk crystal in our DFT code (8 atoms): 9 s on 16 vCPUs (AMD EPYC).", "r²SCAN+rVV10 relaxation of a slab in our DFT code, 7 runs (48 to 144 atoms): 29 to 378 s each on 16 vCPUs (AMD EPYC, Intel Xeon).", "r²SCAN+rVV10 single point of a slab in our DFT code, 3 runs (144 atoms): 234 to 312 s each on 60 vCPUs (AMD EPYC, Intel Xeon).", "r²SCAN+rVV10 single point of a slab in our DFT code, 4 runs (48 to 96 atoms): 41 to 96 s each on 16 vCPUs (AMD EPYC)."]}